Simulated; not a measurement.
{"formula": "La12Ni6P", "space_group": "Im-3", "property": "Bader charges", "method": {"name": "r²SCAN, with Bader's analysis of the density", "program": "our DFT code", "known_error": "In our tests on over 100 crystals, our DFT code's and VASP's mean charges of an element differed by 0.01 e in the median, and by about 0.3 e at most, in perchlorates, where our DFT code's match a calculation with all the electrons."}, "notes": ["A Bader charge is not an oxidation state: in a salt it's usually smaller, and in an alloy it also counts how the atoms share the space.", "Our own script averages the atoms' charges, and gives any maximum of the density on a bond between two like atoms of a non-metal or metalloid to those atoms.", "Electrons between the atoms, as in an electride, count as an atom's unless the density has a maximum there."], "values": {"mean_charges_e": {"La": 0.88, "Ni": -1.38, "P": -1.88}, "mean_basin_volumes_Å3": {"La": 28.3, "Ni": 22.4, "P": 39.5}, "electrons_outside_the_atoms_per_formula_unit": 0.36}, "structure": {"cell": {"a": 10.118}, "sites": [["La", "24g", 0, 0.1794, 0.3089], ["Ni", "12e", 0.1268, 0, 0.5], ["P", "2a", 0, 0, 0]], "relaxed_in": "r²SCAN", "starting_structure": "a guess, made by putting other elements into a known structure and scaling its cell"}, "ground_state": {"method": "r²SCAN", "program": "our DFT code", "energy_above_hull_meV_per_atom": 82, "magnetic_order": "none"}, "notes_on_the_results": {"notes": ["The density has maxima away from the nuclei, whose 0.36 electrons per formula unit belong to no atom."]}, "run_times": {"this_property": ["Our DFT code, r²SCAN single point with Bader charges (19 atoms, 6×6×6 k-mesh): 18 s on 16 vCPUs (Intel Xeon)."]}}